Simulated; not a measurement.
{"property": "how strain changes a point defect's energies", "host": "zircon-type HfSiO4", "formula": "HfSiO4", "defect": "an interstitial H", "symbol": "H_i", "method": "Plane-wave PAW DFT, in a supercell of 180 sites with one k-point away from Γ, Gaussian smearing of 0.01 eV and no symmetry, at 0 K and without vibrations, dispersion or spin–orbit coupling. Each charge starts from its own lowest site, structure and spin, which a search of many sites, rebonded shapes and random moves had found in r²SCAN and HSE06, without strain and with an older build. HSE06 relaxed the atoms to 0.005 eV/Å without strain, and to 0.01 at each strain of the series. DD-r²SCAN and r²SCAN each moved the atoms again, without strain. Each method has its own lattice and elastic constants, and its cutoff's middle is 510 eV in HSE06, 570 eV in DD-r²SCAN and 570 eV in r²SCAN. DD-r²SCAN is a dielectric-dependent global hybrid on r²SCAN, whose 26.9% of exact exchange is the inverse of r²SCAN's optical permittivity. Each relaxed cell was searched for lower electronic states. A strained one starts from the unstrained structure and magnetic order, so another form may come lower under strain. Dipoles come from the stress less the perfect supercell's, averaged over the defect's own symmetry. Charged formation energies have Kumagai and Oba's correction, with r²SCAN's static permittivity and its slope in the strain. Their dipoles take the band edge's own slope, in place of the program's estimated offset.", "known_error": "Against measurements, and as a share of their mean size, HSE06 missed the volumes of 12 dopants in Si, Ge, GaAs and diamond by 20% on average, the pressure shifts of 16 levels in Si, Ge, GaAs and InP by 19%, and the traceless dipoles of 6 defects in Si and diamond by 26%, with every clear sign right. Most of those levels' shifts are largely the band's own. No other host was checked, and so no oxide or nitride.", "definitions": "Strain and stress are positive in tension. The conventional cell's a lies along x and its b in the plane of x and y, and tensors are listed as xx, yy, zz, yz, xz and xy. The elastic dipole is minus the formation energy's slope in the strain, with the atoms' chemical potentials fixed. The relaxation volume is that energy's slope in the pressure, where 1 Å³ is 6.24 meV/GPa. It's the crystal's change of volume at a fixed number of sites. An atom's listed neighbours are only its nearest, and may leave out bonds that are over about a tenth longer. A charged defect's values depend on where its electrons go, and have the Fermi level tied to the valence band's top unless they name the conduction band. Where a strain splits either edge, dipoles and slopes take its mean, while the series takes the highest valence state and the lowest conduction one. Under biaxial strain the crystal is a film on the named plane with a free face, and under uniaxial stress a bar along the named direction with free sides, both by linear elasticity. Slopes are for the printed orientation under each equivalent plane or direction. The series takes at each sign the one that lowers the energy most, as if the defect could turn. Each charge is oriented and turned by itself, so the difference of two charges' printed slopes needn't be a level's. The values hold only for the printed form and its copies under the host's symmetry. Any form on an unlike site or along an unlike bond wasn't strained, though it can lie close in energy and have slopes of the other sign.", "notes": [], "host_crystal": {"space_group": "I4_1/amd", "a_b_c_Å": {"HSE06": [6.591, 6.591, 5.958], "DD-r²SCAN": [6.552, 6.552, 5.937], "r²SCAN": [6.581, 6.581, 5.971]}, "volume_per_atom_Å3": {"HSE06": 10.78, "DD-r²SCAN": 10.62, "r²SCAN": 10.78}, "bulk_modulus_GPa": {"HSE06": 231, "DD-r²SCAN": 248, "r²SCAN": 235}, "elastic_constants_in_HSE06_GPa": {"C11": 438, "C12": 66, "C13": 155, "C33": 507, "C44": 116, "C66": 53}, "band_gap_eV": {"HSE06": 7.24, "DD-r²SCAN": 8.67, "r²SCAN": 5.99}, "gap_under_pressure_meV_per_GPa": {"HSE06": 24.6, "DD-r²SCAN": 24.3, "r²SCAN": 24.8}, "dipole_to_add_per_unit_charge_for_the_conduction_band_in_HSE06_eV": [5.8, 5.8, 5.3, 0.0, 0.0, 0.0]}, "states": [{"charge": 1, "net_spin_μB": 0, "structure_in_HSE06": {"point_group_within_0.1_Å": "1", "in_words": "One H lies between the sites, with 1 O at 0.99 Å. The host's other largest moves are O by 0.33 Å.", "nearest_atoms_Å": ["H 0.00 0.00 0.00", "O -0.98 0.13 0.08"]}, "Bader_charges_and_volumes_in_HSE06": "H +0.64 e and 1.3 Å³; the perfect host's Hf +2.85 e and 9.4 Å³; the perfect host's O -1.54 e and 13.1 Å³; the perfect host's Si +3.30 e and 2.8 Å³", "elastic_dipole_eV": {"HSE06": [-0.4, 5.8, 2.6, 0.5, -0.3, 0.5], "DD-r²SCAN": [-0.3, 6.0, 2.5, 0.5, -0.3, 0.6], "r²SCAN": [-0.3, 5.8, 2.4, 0.5, -0.2, 0.5]}, "relaxation_volume_Å3": {"HSE06": 1.9, "DD-r²SCAN": 1.8, "r²SCAN": 1.8}, "relaxation_volume_with_the_Fermi_level_at_the_conduction_band_Å3": {"HSE06": 5.8, "DD-r²SCAN": 5.7, "r²SCAN": 5.8}, "slopes_of_the_formation_energy": {"meV_per_%_of_biaxial_strain": {"(0 0 1)": {"HSE06": -38, "DD-r²SCAN": -42, "r²SCAN": -40}}, "meV_per_%_of_strain_under_uniaxial_stress": {"[1 0 0]": {"HSE06": 15, "DD-r²SCAN": 13, "r²SCAN": 13}, "[0 1 0]": {"HSE06": -51, "DD-r²SCAN": -53, "r²SCAN": -51}}}}, {"charge": -1, "net_spin_μB": 0, "structure_in_HSE06": {"point_group_within_0.1_Å": "2/m", "in_words": "One H lies between the sites, with 2 Si at 1.61 Å.", "nearest_atoms_Å": ["H 0.00 0.00 0.00", "Si 0.00 1.45 0.69", "Si 0.00 -1.45 -0.69"]}, "Bader_charges_and_volumes_in_HSE06": "H -0.75 e and 5.5 Å³", "elastic_dipole_eV": {"HSE06": [4.5, 0.1, 10.7, -6.2, 0.0, 0.0], "DD-r²SCAN": [4.5, -0.1, 11.1, -6.4, 0.0, 0.0], "r²SCAN": [4.4, 0.1, 10.8, -6.2, 0.0, 0.0]}, "relaxation_volume_Å3": {"HSE06": 2.8, "DD-r²SCAN": 2.7, "r²SCAN": 2.9}, "relaxation_volume_with_the_Fermi_level_at_the_conduction_band_Å3": {"HSE06": -1.1, "DD-r²SCAN": -1.2, "r²SCAN": -1.1}, "slopes_of_the_formation_energy": {"meV_per_%_of_biaxial_strain": {"(0 0 1)": {"HSE06": 20, "DD-r²SCAN": 24, "r²SCAN": 22}}, "meV_per_%_of_strain_under_uniaxial_stress": {"[1 0 0]": {"HSE06": -13, "DD-r²SCAN": -13, "r²SCAN": -12}, "[0 1 0]": {"HSE06": 33, "DD-r²SCAN": 36, "r²SCAN": 33}}}}], "levels": [{"transition": "(+1/-1)", "above_the_valence_band_eV": {"HSE06": 4.76, "DD-r²SCAN": 5.57, "r²SCAN": 3.86}, "growth_of_its_distance_from_the_valence_band_meV_per_GPa": {"HSE06": 3, "DD-r²SCAN": 3, "r²SCAN": 3}, "growth_of_its_distance_from_the_conduction_band_meV_per_GPa": {"HSE06": 22, "DD-r²SCAN": 21, "r²SCAN": 21}}], "agreement_of_the_methods": "Each of the defect's volumes and slopes has 3 methods. Of the 11 that aren't close to zero, they agree on every sign, and their range is a median 7% of the largest size. They agree on the order of the charges' volumes.", "series_in_HSE06": {"hydrostatic_pressure": {"volume_change_%": [-1.5, 0.0, 1.5], "pressure_GPa": [3.61, 0.0, -3.33], "band_gap_eV": [7.323, 7.238, 7.152], "charge_+1": {"change_in_formation_energy_meV": [41, 0, -40], "the_same_at_the_conduction_band_meV": [126, 0, -126], "mean_distance_from_H_to_its_1_nearest_O_Å": [0.991, 0.989, 0.987]}, "charge_-1": {"change_in_formation_energy_meV": [59, 0, -63], "mean_distance_from_H_to_its_2_nearest_Si_Å": [1.601, 1.608, 1.615]}, "(+1/-1)_above_the_valence_band_eV": [4.774, 4.764, 4.753]}, "biaxial_strain_on_(0 0 1)": {"strain_%": [-2.0, -1.0, 0.0, 1.0, 2.0], "stress_GPa": [-9.11, -4.33, 0.0, 3.88, 7.31], "volume_change_per_unit_strain": 1.39, "band_gap_eV": [7.374, 7.32, 7.238, 7.15, 7.062], "rise_of_the_valence_top_beyond_its_mean_slope_meV": [-2, 1, 0, 5, 11], "charge_+1": {"change_in_formation_energy_meV": [76, 40, 0, -33, -62], "the_same_at_the_conduction_band_meV": [211, 122, 0, -121, -239], "mean_distance_from_H_to_its_1_nearest_O_Å": [0.996, 0.992, 0.989, 0.986, 0.984]}, "charge_-1": {"change_in_formation_energy_meV": [-44, -23, 0, 15, 27], "mean_distance_from_H_to_its_2_nearest_Si_Å": [1.59, 1.599, 1.608, 1.617, 1.626]}, "(+1/-1)_above_the_valence_band_eV": [4.705, 4.733, 4.764, 4.788, 4.809]}, "uniaxial_stress_along_[1 0 0]_unless_another_is_named": {"strain_%": [-1.0, 0.0, 1.0], "stress_GPa": [-4.05, 0.0, 3.74], "volume_change_per_unit_strain": 0.66, "band_gap_eV": [7.277, 7.238, 7.197], "charge_+1": {"direction": ["[1 0 0]", null, "[0 1 0]"], "change_in_formation_energy_meV": [-15, 0, -51], "the_same_at_the_conduction_band_meV": [24, 0, -92], "mean_distance_from_H_to_its_1_nearest_O_Å": [0.991, 0.989, 0.988]}, "charge_-1": {"direction": ["[0 1 0]", null, "[1 0 0]"], "change_in_formation_energy_meV": [-34, 0, -14], "mean_distance_from_H_to_its_2_nearest_Si_Å": [1.597, 1.608, 1.605]}, "(+1/-1)_above_the_valence_band_eV": [4.755, 4.764, 4.782]}}, "run_times": ["HSE06 relaxation and search for lower states of the perfect supercell, in the DFT code (180 atoms): 38 s on one H200.", "HSE06 relaxation and search for lower states, in the DFT code, 2 runs (181 atoms): 40 to 43 s each on one H200.", "HSE06 relaxations and searches for lower states under strain of the perfect supercell, in the DFT code, 4 runs (180 atoms): 69 to 143 s each on one H200.", "HSE06 relaxations and searches for lower states under strain, in the DFT code, 2 runs (181 atoms): 264 to 296 s each on one H200.", "DD-r²SCAN relaxation and search for lower states of the perfect supercell, in the DFT code (180 atoms): 55 s on one H200.", "DD-r²SCAN relaxation and search for lower states, in the DFT code, 2 runs (181 atoms): 66 to 68 s each on one H200.", "r²SCAN relaxation and search for lower states of the perfect supercell, in the DFT code (180 atoms): 201 s on 16 vCPUs (AMD EPYC).", "r²SCAN relaxation and search for lower states, in the DFT code, 2 runs (181 atoms): 182 to 201 s each on 16 vCPUs (AMD EPYC)."]}